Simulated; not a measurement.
{"formula": "Y3Ir4Sn4", "space_group": "Immm", "property": "Bader charges", "method": {"name": "r²SCAN, with Bader's analysis of the density", "program": "our DFT code", "known_error": "In our tests on over 100 crystals, our DFT code's and VASP's mean charges of an element differed by 0.01 e in the median, and by about 0.3 e at most, in perchlorates, where our DFT code's match a calculation with all the electrons."}, "notes": ["Sites are numbered by element in the order of the structure's list, and are given only where an element's atoms differ by 0.05 e or more.", "A Bader charge is not an oxidation state: in a salt it's usually smaller, and in an alloy it also counts how the atoms share the space.", "Our own script averages the atoms' charges, and gives any maximum of the density on a bond between two like atoms of a non-metal or metalloid to those atoms.", "Electrons between the atoms, as in an electride, count as an atom's unless the density has a maximum there.", "The values leave out spin–orbit coupling."], "structure": {"cell": {"a": 3.861, "b": 4.58, "c": 26.906}, "sites": [["Y", "2a", 0, 0, 0], ["Y", "4j", 0.5, 0, 0.3546], ["Ir", "4i", 0, 0, 0.2565], ["Ir", "4j", 0.5, 0, 0.0958], ["Sn", "4i", 0, 0, 0.4478], ["Sn", "4j", 0.5, 0, 0.1921]], "relaxed_in": "r²SCAN", "starting_structure": "a guess, made by putting other elements into a known structure and scaling its cell"}, "values": {"mean_charges_e": {"Y": 1.77, "Ir": -1.34, "Sn": 0.01}, "charges_of_unlike_sites_e": {"Y1": 1.73, "Y2": 1.78, "Ir1": -1.01, "Ir2": -1.66, "Sn1": -0.37, "Sn2": 0.4}, "mean_basin_volumes_Å3": {"Y": 15.9, "Ir": 25.5, "Sn": 22.1}}, "ground_state": {"method": "r²SCAN", "program": "our DFT code", "energy_above_hull_meV_per_atom": 196, "magnetic_order": "none"}, "run_times": {"this_property": ["Our DFT code, r²SCAN single point with Bader charges (11 atoms, 392 k-points): 59 s on 4 vCPUs (AMD EPYC)."]}}